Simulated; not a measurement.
{"material": "P2₁/c ZrO₂(110) on R3c LiNbO₃(11-20)", "family": "junctions of semiconductors and insulators", "design": {"substrate": "LiNbO3", "film": "ZrO2", "fit": 1}, "method": "One abrupt interface between two stoichiometric slabs in vacuum, at 0 K, with the film strained to the substrate. Indices are on the axes of each space group's standard setting. Each crystal was relaxed beforehand in r²SCAN+rVV10 in VASP. The learned potential PET-MAD ranked its faces and endings, and with D3 chose the arrangement, and but for magnetic metals and some other magnets set the film's thinning and inner displacements and each slab's far face, which DFT holds as they are. r²SCAN+rVV10 in our DFT code (PAW, 480 eV, dipole correction) relaxed up to 6 Å on each side of the interface, and the same atoms of each slab alone, for up to three pairs of endings. The values are those of the pair with the highest work of separation less the cost of its two cuts, which is the potential's less what the bare slabs gain in DFT. Band edges are those of the unstrained bulk crystals in HSE06, plus any spin–orbit shift from r²SCAN in VASP, lined up by the atoms' potentials in each slab's middle, and followed to the interface along any field there.", "check_against_measurements": {"summary": "The valence offsets were compared with published measurements on 103 pairs, whatever face was measured, and the conduction offsets on 40, many of them derived from measured gaps. They were 0.91 and 0.93 eV off (root mean square). Half of the valence offsets were within 0.38 eV, but 19 missed by over 1 eV, and the worst by 3.9 eV. Sorted afterwards, those with a face that is said to be made neutral by a partly filled plane, or with a warning of a field, did no better than predicting no change, and those with a gap of over 6 eV were about 1.2 eV off. The work and the dipole are unchecked. About a fifth of the library was added after this comparison: most of its magnets, ordered alloys and semimetals, every crystal of over 24 atoms, and those with Pr, Nd or a noble gas.", "properties": {"valence offset": {"bar": "missed, with a mean error in a change of 0.92 eV, against a bar of 0.35 and 1.76 for predicting no change", "least_change_taken_as_resolved": "0.95 eV"}, "conduction offset": {"bar": "missed, with a mean error in a change of 0.70 eV, against a bar of 0.35 and 1.42 for predicting no change", "least_change_taken_as_resolved": "0.95 eV"}}}, "known_limit": "Our DFT code often warns that a k-mesh, which is shifted off Γ, lacks the crystal's symmetry. For 107 bulk crystals with that warning, the HSE06 gaps were within 0.1 eV of VASP's. Its effect on the slabs is untested.", "warnings": ["Nothing tests how far the two crystals would react in time, or whether this interface could be grown. Other faces, endings or oxygen contents can give very different values."], "caution": "Some of these results are doubtful; see the notes after them.", "substrate": {"formula": "LiNbO3", "space_group": "R3c", "lattice_lengths_A": [5.112, 5.112, 13.817], "face": "(11-20)", "cells_in_the_ending": 1, "outer_planes_before_relaxing": "O₂, O at 0.3 Å, Li₂Nb₂ at 1.0 Å, O₂ at 1.8 Å", "on_the_relaxed_bare_face": "each element's outermost atom lies at a depth of 0.0 Å for O, 0.7 Å for Li and 0.9 Å for Nb", "hse06_gap_eV": 5.04, "r2scan_rvv10_gap_without_spin_orbit_coupling_eV": 4.02, "spin_orbit_coupling_included": true, "bare_ionisation_energy_eV": 8.28, "bare_electron_affinity_eV": 3.24}, "film": {"formula": "ZrO2", "space_group": "P2_1/c", "lattice_lengths_A": [5.141, 5.22, 5.318], "face": "(110)", "cells_in_the_ending": 1, "outer_planes_before_relaxing": "ZrO₃, Zr at 0.5 Å, O at 0.8 Å, O at 1.5 Å", "on_the_relaxed_bare_face": "each element's outermost atom lies at a depth of 0.0 Å for O and 0.4 Å for Zr", "note": "The lattice lengths are the unstrained crystal's, and the bare levels the strained film's.", "hse06_gap_eV": 5.2, "r2scan_rvv10_gap_without_spin_orbit_coupling_eV": 4.13, "spin_orbit_coupling_included": true, "bare_ionisation_energy_eV": 6.95, "bare_electron_affinity_eV": 1.74}, "fit": "1 cell of ZrO₂(110) on 1 of LiNbO₃(11-20), with [001] along [1-10-1], in 40.8 Å² and 140 atoms; the film is strained by +3.8% and +1.5% in the plane and −1.8% along its normal", "values": {"valence_offset_eV": 0.42, "conduction_offset_eV": 0.58, "work_of_separation_J_per_m2": 2.11, "shortest_distance_across_A": 1.93, "interface_dipole_eV": -0.91, "alignment": "staggered (type II), with the lower conduction edge in LiNbO₃ and the higher valence edge in ZrO₂"}, "standard_errors": {}, "definitions": {"valence_offset_eV": "The film's valence edge less the substrate's.", "conduction_offset_eV": "The film's conduction edge less the substrate's.", "work_of_separation_J_per_m2": "The energy to part the interface into two relaxed slabs, with the film still strained.", "shortest_distance_across_A": "The shortest distance between an atom of the substrate and one of the film.", "interface_dipole_eV": "How far joining raises the film's levels against the substrate's, from where a common vacuum level puts them."}, "search": ["the learned potential PET-MAD, with D3's dispersion, relaxed 32 placings of 2 pairs of endings, and has a work of separation of 2.13 J/m² for this one", "LiNbO₃ ends, before relaxing and in one cell of its face, in O₂, O at 0.3 Å, Li₂Nb₂ at 1.0 Å, O₂ at 1.8 Å", "ZrO₂ ends, before relaxing and in one cell of its face, in ZrO₃, Zr at 0.5 Å, O at 0.8 Å, O at 1.5 Å"], "other_endings": ["in the same DFT with LiNbO₃ ending in O, O at 0.7 Å, O at 1.0 Å, Li₂Nb₂ at 1.7 Å (the cut goes through a plane of O₃, and leaves it partly filled, with O), which ranks 0.44 J/m² behind: valence offset +1.32 eV, conduction offset +1.49 eV, dipole −0.88 eV and work of separation 1.54 J/m², with a bare ionisation energy of 9.15 eV for LiNbO₃ and O–Li nearest across (its joined cell's furthest atom, of Li, moved 2.33 Å; less sure, for a rearranged joined cell and the start of a reaction or of mixing)"], "bonding": "shortest distance across 1.93 Å (O–Nb, the film's atom first); contacts within 1.17 times their covalent radii and 0.7 Å of both atoms' shortest: O–Nb 4.9 per nm² at 1.93–2.11 Å, Zr–O 7.4 per nm² at 2.03–2.25 Å, Zr–Li 2.5 per nm² at 2.88 Å", "structure": {"cell_A": [[5.47, 0.0, 0.0], [0.692, 7.455, 0.0], [0.0, 0.0, 50.4]], "symbols": "O O O Li Li Nb Nb O O O O O O Li Li Nb Nb O O O O O O Li Li Nb Nb O O O O O O Li Li Nb Nb O O O O O O Li Li Nb Nb O O O O O O Li Li Nb Nb O O O O O O Li Li Nb Nb O O O O O O Li Li Nb Nb O O O O O O Zr Zr O O Zr Zr O O O O O O Zr Zr O O Zr Zr O O O O O O Zr Zr O O Zr Zr O O O O O O Zr Zr O O Zr Zr O O O O O O Zr Zr O O Zr Zr O O O", "substrate_atoms": 80, "positions_from_the_learned_potential_A": [[4.74, 6.53, 6.54], [2.47, 2.19, 6.67], [0.58, 4.11, 6.77], [3.53, 3.79, 7.31], [2.83, 0.3, 7.28], [0.92, 2.32, 7.58], [0.65, 5.93, 7.45], [0.73, 0.36, 7.61], [2.71, 5.44, 8.3], [4.52, 2.68, 8.51], [1.71, 2.8, 9.21], [5.45, 5.62, 9.15], [3.28, 0.34, 9.34], [6.03, 7.36, 10.17], [5.73, 3.83, 10.1], [3.5, 5.82, 9.94], [3.4, 2.08, 10.02], [3.7, 4.1, 10.68], [5.14, 1.73, 10.95], [2.12, 6.5, 10.99], [4.9, 6.46, 11.6], [2.43, 1.81, 11.67], [0.98, 4.07, 11.93], [3.08, 3.73, 12.59], [2.74, 0.0, 12.59], [0.55, 2.1, 12.59], [0.89, 5.83, 12.59], [0.64, 0.35, 13.25], [2.79, 5.52, 13.49], [4.56, 2.76, 13.58], [1.82, 2.76, 14.16], [5.53, 5.52, 14.24], [3.37, 0.35, 14.48], [0.0, 0.0, 15.15], [0.35, 3.73, 15.15], [3.63, 5.83, 15.15], [3.28, 2.1, 15.15], [3.72, 4.07, 15.81], [5.18, 1.79, 16.05], [2.17, 6.49, 16.14], [4.91, 6.49, 16.71], [2.44, 1.79, 16.8], [0.98, 4.07, 17.04], [3.08, 3.73, 17.7], [2.74, 0.0, 17.7], [0.55, 2.1, 17.7], [0.89, 5.83, 17.7], [0.64, 0.35, 18.37], [2.79, 5.52, 18.61], [4.56, 2.76, 18.69], [1.82, 2.76, 19.27], [5.53, 5.52, 19.36], [3.37, 0.35, 19.6], [0.0, 0.0, 20.26], [0.35, 3.73, 20.26], [3.63, 5.83, 20.26], [3.28, 2.1, 20.26], [3.72, 4.07, 20.92], [5.19, 1.81, 21.17], [2.15, 6.47, 21.23], [4.89, 6.51, 21.8], [2.46, 1.8, 21.91], [0.94, 4.07, 22.25], [3.08, 3.66, 22.88], [3.36, 7.35, 22.83], [0.56, 2.13, 22.82], [0.89, 5.89, 22.8], [0.71, 0.34, 23.37], [2.8, 5.5, 23.75], [4.52, 2.62, 23.87], [1.9, 2.68, 24.44], [5.47, 5.81, 24.45], [2.67, 0.22, 25.2], [1.26, 7.35, 25.22], [0.65, 3.98, 25.06], [3.53, 5.63, 25.53], [3.35, 1.96, 25.51], [4.55, 4.11, 26.17], [5.06, 1.2, 25.98], [1.94, 4.97, 26.19], [1.78, 1.25, 43.86], [4.73, 1.16, 43.78], [2.82, 5.68, 43.73], [0.4, 2.89, 43.48], [1.26, 6.93, 43.36], [5.67, 5.01, 43.54], [4.16, 3.2, 42.41], [3.17, 1.34, 42.29], [3.95, 5.28, 42.18], [1.5, 2.81, 41.9], [5.16, 7.01, 41.84], [2.42, 7.16, 41.69], [2.79, 4.87, 40.39], [5.55, 4.8, 40.28], [3.12, 1.78, 40.2], [1.19, 6.61, 40.05], [1.37, 3.1, 39.87], [0.41, 1.26, 39.68], [4.91, 6.88, 38.89], [4.01, 5.02, 38.64], [4.14, 1.49, 38.46], [2.21, 6.28, 38.35], [5.32, 3.3, 38.24], [2.6, 3.27, 38.17], [2.85, 1.02, 36.81], [0.13, 1.0, 36.74], [3.94, 5.47, 36.63], [1.31, 2.81, 36.52], [2.13, 6.72, 36.34], [1.23, 4.87, 36.09], [5.0, 3.05, 35.32], [4.1, 1.19, 35.06], [4.92, 5.11, 34.89], [2.29, 2.45, 34.78], [6.1, 6.92, 34.67], [3.37, 6.9, 34.59], [3.63, 4.64, 33.24], [0.91, 4.62, 33.16], [4.02, 1.63, 33.05], [2.09, 6.43, 32.95], [2.21, 2.89, 32.77], [1.31, 1.03, 32.52], [5.78, 6.67, 31.74], [4.87, 4.82, 31.5], [5.02, 1.28, 31.32], [3.08, 6.09, 31.2], [0.73, 3.1, 31.1], [3.47, 3.04, 31.02], [3.72, 0.82, 29.62], [1.05, 0.84, 29.7], [4.79, 5.21, 29.5], [2.19, 2.58, 29.36], [3.01, 6.48, 29.17], [2.11, 4.61, 28.98], [0.41, 2.83, 28.21], [5.03, 0.97, 27.99], [5.82, 4.9, 27.77], [3.04, 2.07, 27.41], [1.39, 6.76, 27.83], [4.25, 6.45, 27.36]], "relaxed_positions_A": [[4.74, 6.53, 6.54], [2.47, 2.19, 6.67], [0.58, 4.11, 6.77], [3.53, 3.79, 7.31], [2.83, 0.3, 7.28], [0.92, 2.32, 7.58], [0.65, 5.93, 7.45], [0.73, 0.36, 7.61], [2.71, 5.44, 8.3], [4.52, 2.68, 8.51], [1.71, 2.8, 9.21], [5.45, 5.62, 9.15], [3.28, 0.34, 9.34], [6.03, 7.36, 10.17], [5.73, 3.83, 10.1], [3.5, 5.82, 9.94], [3.4, 2.08, 10.02], [3.7, 4.1, 10.68], [5.14, 1.73, 10.95], [2.12, 6.5, 10.99], [4.9, 6.46, 11.6], [2.43, 1.81, 11.67], [0.98, 4.07, 11.93], [3.08, 3.73, 12.59], [2.74, 0.0, 12.59], [0.55, 2.1, 12.59], [0.89, 5.83, 12.59], [0.64, 0.35, 13.25], [2.79, 5.52, 13.49], [4.56, 2.76, 13.58], [1.82, 2.76, 14.16], [5.53, 5.52, 14.24], [3.37, 0.35, 14.48], [0.0, 0.0, 15.15], [0.35, 3.73, 15.15], [3.63, 5.83, 15.15], [3.28, 2.1, 15.15], [3.72, 4.07, 15.81], [5.18, 1.79, 16.05], [2.17, 6.49, 16.14], [4.91, 6.49, 16.71], [2.44, 1.79, 16.8], [0.98, 4.07, 17.04], [3.08, 3.73, 17.7], [2.74, 0.0, 17.7], [0.55, 2.1, 17.7], [0.89, 5.83, 17.7], [0.64, 0.35, 18.37], [2.79, 5.52, 18.61], [4.56, 2.76, 18.69], [1.82, 2.76, 19.27], [5.53, 5.52, 19.36], [3.37, 0.35, 19.6], [0.0, 0.0, 20.26], [0.35, 3.73, 20.26], [3.63, 5.83, 20.26], [3.28, 2.1, 20.26], [3.72, 4.07, 20.92], [5.18, 1.81, 21.18], [2.15, 6.47, 21.23], [4.88, 6.5, 21.81], [2.45, 1.8, 21.91], [0.94, 4.07, 22.25], [3.08, 3.68, 22.88], [3.37, 7.37, 22.86], [0.56, 2.12, 22.84], [0.89, 5.88, 22.8], [0.7, 0.34, 23.38], [2.79, 5.5, 23.76], [4.53, 2.64, 23.88], [1.91, 2.67, 24.43], [5.47, 5.8, 24.45], [2.68, 0.22, 25.2], [1.27, 7.34, 25.23], [0.66, 3.97, 25.07], [3.54, 5.63, 25.54], [3.35, 1.97, 25.52], [4.55, 4.11, 26.18], [5.06, 1.2, 25.99], [1.95, 4.96, 26.19], [1.8, 1.25, 43.87], [4.74, 1.16, 43.79], [2.84, 5.67, 43.74], [0.41, 2.89, 43.49], [1.27, 6.93, 43.37], [5.68, 5.01, 43.55], [4.17, 3.2, 42.42], [3.18, 1.34, 42.3], [3.96, 5.28, 42.19], [1.51, 2.81, 41.91], [5.17, 7.01, 41.85], [2.43, 7.16, 41.7], [2.8, 4.86, 40.4], [5.56, 4.8, 40.29], [3.13, 1.78, 40.21], [1.2, 6.61, 40.06], [1.38, 3.1, 39.88], [0.42, 1.26, 39.69], [4.93, 6.88, 38.9], [4.02, 5.02, 38.65], [4.15, 1.49, 38.47], [2.22, 6.28, 38.36], [5.33, 3.3, 38.25], [2.61, 3.27, 38.18], [2.86, 1.02, 36.82], [0.14, 0.99, 36.75], [3.95, 5.46, 36.64], [1.32, 2.81, 36.53], [2.14, 6.72, 36.35], [1.24, 4.87, 36.1], [5.01, 3.05, 35.33], [4.11, 1.19, 35.07], [4.93, 5.11, 34.9], [2.3, 2.45, 34.79], [6.11, 6.92, 34.68], [3.38, 6.9, 34.6], [3.64, 4.64, 33.25], [0.92, 4.62, 33.17], [4.03, 1.63, 33.06], [2.1, 6.43, 32.96], [2.23, 2.89, 32.78], [1.32, 1.03, 32.53], [5.79, 6.68, 31.75], [4.88, 4.82, 31.5], [5.03, 1.27, 31.33], [3.08, 6.1, 31.21], [0.74, 3.1, 31.11], [3.48, 3.04, 31.02], [3.73, 0.82, 29.62], [1.06, 0.85, 29.7], [4.8, 5.22, 29.51], [2.2, 2.59, 29.38], [3.02, 6.48, 29.18], [2.12, 4.61, 28.99], [0.42, 2.84, 28.22], [5.04, 0.98, 28.0], [5.83, 4.91, 27.78], [3.04, 2.08, 27.42], [1.39, 6.77, 27.83], [4.25, 6.45, 27.36]], "largest_force_eV_per_A": 0.007}, "notes_on_the_results": {"warnings": ["The joined cell has rearranged, moving an atom of O in LiNbO₃ by 1.6 Å, and another search could end elsewhere.", "The crystals have begun to react or mix, and the values include that. These atoms have lost at least half of their shortest bonds to their own crystal, and are bonded to the other: 1 O of LiNbO₃ (from Nb to Zr)."]}, "run_times": ["structure search with the learned potential PET-MAD and D3 (140 atoms): 534 s on 16 vCPUs (AMD EPYC).", "r²SCAN+rVV10 potentials and edges of a bulk crystal in our DFT code, 2 runs (10 to 12 atoms): 6 s each on 16 vCPUs (AMD EPYC).", "HSE06 band edges of a bulk crystal in our DFT code, 2 runs (10 to 12 atoms): 7 to 9 s each on 16 vCPUs (AMD EPYC).", "r²SCAN+rVV10 relaxation of a slab in our DFT code, 5 runs (60 to 140 atoms): 39 to 429 s each on 16 vCPUs (AMD EPYC, Intel Xeon).", "r²SCAN+rVV10 single point of a slab in our DFT code, 5 runs (60 to 140 atoms): 20 to 297 s each on 16 vCPUs (AMD EPYC, Intel Xeon)."]}